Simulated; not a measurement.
{"property": "nucleation of a metal on a surface: a small cluster, flat against heaped", "metal": "Al", "atoms": 2, "substrate": "a free monolayer of MoS₂, with one top S in 16 missing", "series": ["Al clusters on a free monolayer of MoS₂, with one top S in 16 missing, by the number of atoms", "Clusters of 2 atoms on a free monolayer of MoS₂, with one top S in 16 missing, by the metal", "Clusters of 2 Al atoms, by the substrate"], "slab": "The sheet has the bulk crystal's lattice, and one atom is held so that it can't drift. Its cell has 47 atoms.", "method": "Plane-wave PAW DFT, with a dipole correction, a 2×2 k-mesh and 0.03 eV of Gaussian smearing, from which the energies are extrapolated to none. r²SCAN+rVV10 (cutoff 450 eV) chose the structures. PBEsol (420 eV) and rev-vdW-DF2 (420 eV) relaxed those again wherever they give a value, with no wider search. All are on r²SCAN+rVV10's lattice. HSE06+D3(BJ) (420 eV) gives single points on r²SCAN+rVV10's structures. In the DFT code each final energy had a search for lower electronic states with collinear spins, which doesn't try every magnetic order. There is no spin–orbit, zero-point or thermal term, and no vibrations were calculated. The free atom is in each method's lowest state, which needn't be the real atom's.", "search": "The learned potentials PET-MAD-S v1.6.0 and PET-OMat-S v1.0.0 (with D3) and a third one relaxed 350 random, grown and altered starts, and any that split or came within 4.3 Å of its periodic image was dropped. r²SCAN+rVV10 at 450 eV on a 1×1 k-mesh shifted off Γ began to relax 14 of their low structures, and went on with 9, of which 2 had the full settings. A potential also chose some of the relaxations' steps, but every structure here ends on DFT's own forces (at most 0.06 eV/Å, or 0.08 in the other relaxed methods).", "definitions": "A cluster is heaped if an atom sits on top of others, or stands over 1.2 Å above one and clearly further from the slab, so an upright one counts. Any other is called flat, and can be tilted, puckered or even three-dimensional. Either may be a saddle. One under which a bond of the slab has parted counts apart, as reacted. Reactions, alloying and defects weren't searched for. But for their difference, the energies are of the lower of flat and heaped, and a positive binding is a gain.", "known_errors": "This method missed our own marks against measurements. In r²SCAN+rVV10, dimers' binding on metals had a median error of 47% (0.09 eV; always guessing the measured median gives 34%), too strong in 6 of 14, with the right sign in 10 of 11 changes over 0.1 eV. Lone atoms' binding, nearly all on metals, had a median error of 26% (0.53 eV; always guessing the measured median gives 15%), too strong in 21 of 26, with the right sign in 48 of 62 changes over 0.1 eV. Whether the flat cluster of six is the lower gave the observed wetting in 50 of 59 pairs, and wrongly said 'wets' in 9 and 'does not wet' in 0, while guessing that metals alone are wetted gets 50. No nitride, silica or passivated face was among these. A search of twice the effort from another seed, on 25 random pairs of this sort, ended over 0.1 eV lower for 8 of 129 structures and as much higher for 1 (by at most 1.2 eV, or 11% of that one's binding against free atoms). It found 6 forms that the first hadn't, and missed 3. With a denser mesh (and a metal one layer thicker) or a wider sheet, the binding per atom of 12 clusters of four against free atoms moved by at most 0.09 eV (2%). Heaped less flat moved by at most 0.11 eV (10% of its mean size), but for one case whose new search missed the lowest heap, by 2.0 eV.", "doubts": ["The lone adatom sits in the cell's one vacancy, so a binding against lone adatoms or smaller clusters sets one cluster on one vacancy against parts that each have their own. It's far weaker than the binding of an atom that arrives over the perfect sheet, and a negative value doesn't mean that the atoms repel."], "note": "Its flat form's atoms differ in height by 1.3 Å, so that form isn't a level layer.", "energies_eV": {"binding per atom, against lone adatoms": {"r²SCAN+rVV10": 0.13, "PBEsol": 0.3, "rev-vdW-DF2": 0.28, "HSE06+D3(BJ)": 0.03}, "binding of the last atom, against a lone adatom": {"r²SCAN+rVV10": 0.26, "PBEsol": 0.6, "rev-vdW-DF2": 0.56, "HSE06+D3(BJ)": 0.06}, "energy per atom over the bulk metal": {"r²SCAN+rVV10": 0.63, "PBEsol": 0.55, "rev-vdW-DF2": 0.49}, "binding per atom, against free atoms": {"r²SCAN+rVV10": 3.11, "PBEsol": 3.26, "rev-vdW-DF2": 2.86, "HSE06+D3(BJ)": 3.45}}, "agreement_on_the_sign": {"binding per atom, against lone adatoms": "too close to tell, as a value is within 0.04 eV of zero"}, "forms_not_found": {"heaped": "Of the heaped structures that r²SCAN+rVV10 followed, 7 became flat."}, "structures_in_r²SCAN+rVV10": {"surface_cell_ang": [[12.69, 0.0], [-6.35, 10.99]], "flat": {"shape": "a line", "raised_atoms": 0, "distances_between_neighbours_ang": [2.51], "each_atom's_nearest_in_the_slab_ang": ["S 2.34, S 2.34", "Mo 2.52, Mo 2.52, Mo 2.71, S 2.89, S 2.89"], "heights_over_the_clean_slab's_highest_atom_but_H_ang": [1.49, 0.15], "largest_move_of_a_slab_atom_but_H_ang": 0.2, "bader_charge_e": 2.21, "atoms'_Hirshfeld_moments_muB": [0.0, 0.0], "moment_of_the_cell_muB": 0.0, "highest_filled_and_lowest_empty_level_on_the_mesh_from_the_vacuum_eV": [-5.15, -4.52], "binding_within_the_cluster_lifted_off_and_frozen_eV": 1.68, "binding_of_that_frozen_cluster_to_the_slab_eV": 4.54, "distance_to_its_periodic_image_ang": 11.0, "atoms_from_its_middle_ang": ["Al -0.92 0.53 0.67", "Al 0.92 -0.53 -0.67"], "nearest_slab_atoms_ang": ["S -0.91 2.37 -0.79", "S -2.51 -0.39 -0.79", "Mo 2.32 0.57 -2.46", "Mo 0.67 -2.29 -2.46", "Mo -0.91 0.53 -2.35", "S 3.80 -0.40 -0.83", "S 2.25 -3.10 -0.83", "S -0.88 -3.14 -0.83", "S 2.28 2.33 -0.83", "S 0.66 -0.38 -3.91"]}}, "states_in_HSE06+D3(BJ)": {"flat": {"moment_of_the_cell_muB": 0.0, "highest_filled_and_lowest_empty_level_on_the_mesh_from_the_vacuum_eV": [-5.38, -4.33]}, "clean slab": {"band_edges_from_the_vacuum_on_a_3x3_mesh_through_Gamma_eV": [-6.25, -4.62]}}, "lone_adatom": {"binding_against_the_free_atom_eV": {"r²SCAN+rVV10": 2.98, "PBEsol": 2.96, "rev-vdW-DF2": 2.58, "HSE06+D3(BJ)": 3.43}, "in_r²SCAN+rVV10": {"each_atom's_nearest_in_the_slab_ang": ["Mo 2.75, Mo 2.75, Mo 2.75, S 3.15, S 3.15, S 3.15"], "heights_over_the_clean_slab's_highest_atom_but_H_ang": [0.41], "largest_move_of_a_slab_atom_but_H_ang": 0.1, "bader_charge_e": 0.8, "atoms'_Hirshfeld_moments_muB": [0.8], "moment_of_the_cell_muB": 3.0, "highest_filled_and_lowest_empty_level_on_the_mesh_from_the_vacuum_eV": [-5.73, -4.92]}}, "free_atom's_unpaired_electrons": {"r²SCAN+rVV10": 1.0, "PBEsol": 1.0, "rev-vdW-DF2": 1.0, "HSE06+D3(BJ)": 1.0}, "bulk_metal_cohesive_energy_eV": {"r²SCAN+rVV10": 3.74, "PBEsol": 3.81, "rev-vdW-DF2": 3.35}, "clean_slab_in_r²SCAN+rVV10": {"band_edges_from_the_vacuum_on_a_3x3_mesh_through_Gamma_eV": [-6.02, -4.85]}, "run_times": ["relaxations with a learned potential, and not DFT, 6 runs (48 to 49 atoms): 1 to 9 s each on one shared H100.", "search for a cluster's structures on the learned potential PET-MAD-S v1.6.0, 2 runs (48 to 49 atoms): 81 to 163 s each on 8 vCPUs (AMD EPYC, Intel Xeon).", "search for a cluster's structures on the learned potential PET-OMat-S v1.0.0, 2 runs (48 to 49 atoms): 96 to 147 s each on 8 vCPUs (Intel Xeon).", "r²SCAN+rVV10 points of a first look at a cluster, in the DFT code, 11 runs (48 to 49 atoms): 54 to 182 s each on 8 vCPUs (AMD EPYC, Intel Xeon).", "r²SCAN+rVV10 points of a first look at a cluster (first steps chosen on PET-MAD-S v1.6.0, corrected to them), in the DFT code, 4 runs (48 to 49 atoms): 76 to 221 s each on 8 vCPUs (AMD EPYC, Intel Xeon).", "r²SCAN+rVV10 points of a first look at a cluster (first steps chosen on PET-OMat-S v1.0.0, corrected to them), in the DFT code, 7 runs (48 to 49 atoms): 63 to 428 s each on 8 vCPUs (AMD EPYC, Intel Xeon).", "r²SCAN+rVV10 points that relax a cluster (first steps chosen on PET-OMat-S v1.0.0, corrected to them), in the DFT code, 6 runs (48 to 49 atoms): 45 to 1,121 s each on 8 vCPUs (AMD EPYC, AMD EPYC 9755, Intel Xeon).", "r²SCAN+rVV10 points that relax a cluster, in the DFT code, 4 runs (49 atoms): 20 to 1,314 s each on 8 vCPUs (AMD EPYC, AMD EPYC 9755).", "r²SCAN+rVV10 points that relax a cluster, with the search for lower states (first steps chosen on PET-OMat-S v1.0.0, corrected to them), in the DFT code, 2 runs (48 to 49 atoms): 449 to 472 s each on 16 vCPUs (Intel Xeon).", "r²SCAN+rVV10 points that relax a cluster, with the search for lower states, in the DFT code (49 atoms): 509 s on 16 vCPUs (Intel Xeon).", "PBEsol points that relax a cluster, with the search for lower states (first steps chosen on PET-OMat-S v1.0.0, corrected to them), in the DFT code, 2 runs (48 to 49 atoms): 81 to 109 s each on 16 vCPUs (AMD EPYC).", "rev-vdW-DF2 points that relax a cluster, with the search for lower states (first steps chosen on PET-OMat-S v1.0.0, corrected to them), in the DFT code, 2 runs (48 to 49 atoms): 203 to 280 s each on 16 vCPUs (AMD EPYC 9755).", "HSE06+D3(BJ) single point of a cluster on its slab, with the search for lower states, in the DFT code, 2 runs (48 to 49 atoms): 870 to 2,117 s each on 32 vCPUs (AMD EPYC 9755, Intel Xeon).", "r²SCAN+rVV10 single points of a cluster lifted off its slab, with the search for lower states, in the DFT code (2 atoms): 69 s on 8 vCPUs (AMD EPYC 9755).", "r²SCAN+rVV10 relaxation of a clean slab (47 atoms): 125 s on 16 vCPUs (AMD EPYC).", "test of whether clusters break a slab's bonds, on the learned potential PET-MAD-S v1.6.0 (51 atoms): 133 s on 4 vCPUs (AMD EPYC).", "test of whether clusters break a slab's bonds, on the learned potential PET-OMat-S v1.0.0 (51 atoms): 116 s on 4 vCPUs (AMD EPYC).", "drawing of a cluster's random starts, 14 runs (48 to 53 atoms): 1 to 4 s each on 4 vCPUs (AMD EPYC, Intel Xeon).", "r²SCAN+rVV10 points that relax a cluster (first steps chosen on PET-MAD-S v1.6.0, corrected to them), in the DFT code (48 atoms): 130 s on 8 vCPUs (AMD EPYC).", "PBEsol relaxation of a clean slab, 2 runs (47 atoms): 14 to 40 s each on 16 vCPUs (AMD EPYC).", "rev-vdW-DF2 relaxation of a clean slab, 2 runs (47 atoms): 23 to 50 s each on 16 vCPUs (AMD EPYC).", "r²SCAN+rVV10 single point of a clean slab, with the search for lower states, in the DFT code (47 atoms): 124 s on 16 vCPUs (AMD EPYC).", "r²SCAN+rVV10 states of a free atom in the DFT code (1 atoms): 222 s on 8 vCPUs (AMD EPYC).", "r²SCAN+rVV10 relaxation of a bulk metal in the DFT code (1 atoms): 7 s on 8 vCPUs (AMD EPYC).", "r²SCAN+rVV10 single point of a clean slab, for its band edges, in the DFT code (47 atoms): 10 s on one H200.", "PBEsol single point of a clean slab, with the search for lower states, in the DFT code (47 atoms): 35 s on 16 vCPUs (AMD EPYC).", "PBEsol states of a free atom in the DFT code (1 atoms): 65 s on 8 vCPUs (AMD EPYC).", "PBEsol relaxation of a bulk metal in the DFT code (1 atoms): 5 s on 8 vCPUs (AMD EPYC).", "rev-vdW-DF2 single point of a clean slab, with the search for lower states, in the DFT code (47 atoms): 39 s on 16 vCPUs (AMD EPYC).", "rev-vdW-DF2 states of a free atom in the DFT code (1 atoms): 147 s on 8 vCPUs (AMD EPYC).", "rev-vdW-DF2 relaxation of a bulk metal in the DFT code (1 atoms): 6 s on 8 vCPUs (AMD EPYC).", "HSE06+D3(BJ) single point of a clean slab, with the search for lower states, in the DFT code (47 atoms): 30 s on one H100.", "HSE06+D3(BJ) states of a free atom in the DFT code (1 atoms): 56 s on 8 vCPUs (AMD EPYC).", "HSE06+D3(BJ) single point of a clean slab, for its band edges, in the DFT code (47 atoms): 10 s on one H100."]}